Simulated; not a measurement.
{"material": "Fm-3m ScAs(100) on R-3m KPrS₂(10-14)", "family": "metals on semiconductors and insulators", "design": {"substrate": "KPrS2", "film": "ScAs", "fit": 1}, "method": "One abrupt interface between two stoichiometric slabs in vacuum, at 0 K, with the film strained to the substrate. Indices are on the axes of each space group's standard setting. Each crystal was relaxed beforehand in r²SCAN+rVV10 in VASP. The learned potential PET-MAD ranked its faces and endings, and with D3 chose the arrangement, and but for magnetic metals and some other magnets set the film's thinning and inner displacements and each slab's far face, which DFT holds as they are. r²SCAN+rVV10 in our DFT code (PAW, 480 eV, dipole correction) relaxed up to 6 Å on each side of the interface, and the same atoms of each slab alone, for up to three pairs of endings. The values are those of the pair with the highest work of separation less the cost of its two cuts, which is the potential's less what the bare slabs gain in DFT. Band edges are those of the unstrained bulk crystals in HSE06, plus any spin–orbit shift from r²SCAN in VASP, lined up by the atoms' potentials in each slab's middle, and followed to the interface along any field there.", "check_against_measurements": {"summary": "The barriers were compared with published measurements on 249 pairs, whatever face was measured and with a pair's two barriers related by its measured gap, and were 0.45 eV off for electrons and 0.53 for holes (root mean square), with the largest misses on wide gaps. Their differences between two substrates under one metal beat predicting none, though for electrons only narrowly without the gaps of over 5 eV, but those between two metals on one substrate didn't: they were 0.44 eV off against 0.38, though 70% of those measured at 0.2 eV or more had the right sign. The works were compared with those of 62 pairs, mostly from liquid drops on ceramics or glass and then raised by 28% (the median by which the solid metals' calculated surface energies exceed their liquids' measured surface tensions), and were 0.76 J/m² too high on average, most of all on nitrides, SiC and diamond, and their differences were worse than predicting none (1.04 against 0.54 J/m²). The dipole is unchecked. Where two metals' barriers were calculated to differ by 0.65 eV or more, the measured difference was typically a third of that, so a ranking of metals is the calculation's, and may not hold in real contacts. The 25 electron barriers that were calculated at 0.6 eV or less, with 1.5 eV or more for holes, were 0.5 eV too low on average. About a fifth of the library was added after this comparison: most of its magnets, ordered alloys and semimetals, every crystal of over 24 atoms, and those with Pr, Nd or a noble gas. Eleven electron barriers with those metals, seven of them Cr's, were then 0.77 eV off, or 0.43 without Cr on BN, which was 2.2 eV too low. Three more were stopped unfinished.", "properties": {"electron barrier": {"bar": "missed, with an error in a change of substrate of 0.63 eV, against a bar of 0.40 and 1.31 for predicting no change", "least_change_taken_as_resolved": "0.65 eV"}, "hole barrier": {"bar": "missed, with an error in a change of substrate of 0.80 eV, against a bar of 0.40 and 1.71 for predicting no change", "least_change_taken_as_resolved": "0.8 eV"}}, "failed": {"a barrier's change between two metals on one substrate": "an error of 0.44 eV, against a bar of 0.40 and 0.38 for predicting no change", "work of separation": "an error in a change of 1.04 J/m², against a bar of 0.45 and 0.54 for predicting no change"}}, "known_limit": "Against measurements of liquid metals on crystals with a gap, this method's works of separation did worse than predicting no change. They are those of ideal, clean faces, and can be many times the measured ones, above all on diamond, SiC and nitrides.", "warnings": ["The 4f electrons of Pr are held in the core, as for a trivalent atom, by pslibrary's PAW files with an added f projector that was set by agreement with VASP.", "In real KPrS₂, 4f levels can lie inside this gap, which may then be narrower, and neither code has them.", "Nothing tests how far the two crystals would react in time, or whether this interface could be grown. Other faces, endings or oxygen contents can give very different values."], "caution": "Some of these results are doubtful; see the notes after them.", "substrate": {"formula": "KPrS2", "space_group": "R-3m", "lattice_lengths_A": [4.207, 4.207, 21.896], "face": "(10-14)", "cells_in_the_ending": 1, "outer_planes_before_relaxing": "KPrS, S at 0.3 Å", "on_the_relaxed_bare_face": "each element's outermost atom lies at a depth of 0.0 Å for S, 0.0 Å for K and 0.3 Å for Pr", "hse06_gap_eV": 3.08, "r2scan_rvv10_gap_without_spin_orbit_coupling_eV": 2.54, "spin_orbit_coupling_included": true, "bare_ionisation_energy_eV": 5.39, "bare_electron_affinity_eV": 2.32}, "film": {"formula": "ScAs", "space_group": "Fm-3m", "lattice_lengths_A": [5.47, 5.47, 5.47], "face": "(100)", "cells_in_the_ending": 1, "outer_planes_before_relaxing": "ScAs, ScAs at 2.7 Å", "on_the_relaxed_bare_face": "each element's outermost atom lies at a depth of 0.0 Å for As and 0.2 Å for Sc", "note": "The lattice lengths are the unstrained crystal's, and the bare levels the strained film's.", "bare_work_function_eV": 4.34}, "fit": "5 cells of ScAs(100) on 2 of KPrS₂(10-14), with [031] along [1-210], in 73.8 Å² and 98 atoms; the film is strained by +1.4% and −2.7% in the plane and +0.5% along its normal", "values": {"electron_barrier_eV": 1.21, "hole_barrier_eV": 1.87, "work_of_separation_J_per_m2": 0.56, "shortest_distance_across_A": 2.8, "interface_dipole_eV": 0.81}, "standard_errors": {}, "definitions": {"electron_barrier_eV": "The substrate's conduction edge less the Fermi level.", "hole_barrier_eV": "The Fermi level less the substrate's valence edge.", "work_of_separation_J_per_m2": "The energy to part the interface into two relaxed slabs, with the film still strained.", "shortest_distance_across_A": "The shortest distance between an atom of the substrate and one of the film.", "interface_dipole_eV": "How far joining raises the film's levels against the substrate's, from where a common vacuum level puts them."}, "search": ["the learned potential PET-MAD, with D3's dispersion, relaxed 32 placings, and has a work of separation of 0.62 J/m² for this one", "KPrS₂ ends, before relaxing and in one cell of its face, in KPrS, S at 0.3 Å", "ScAs ends, before relaxing and in one cell of its face, in ScAs, ScAs at 2.7 Å", "the potential has no spin, and was given La in place of Pr"], "other_endings": [], "bonding": "shortest distance across 2.80 Å (Sc–S, the film's atom first); contacts within 1.17 times their covalent radii and 0.7 Å of both atoms' shortest: Sc–S 2.7 per nm² at 2.80–2.84 Å, As–Pr 4.1 per nm² at 3.12–3.69 Å, Sc–K 2.7 per nm² at 3.43–3.81 Å, As–K 1.4 per nm² at 3.50 Å, Sc–Pr 1.4 per nm² at 3.72 Å", "structure": {"cell_A": [[8.415, 0.0, 0.0], [0.0, 8.768, 0.0], [0.0, 0.0, 43.2]], "symbols": "S K Pr S S K Pr S S K Pr S S K Pr S S K Pr S S K Pr S S K Pr S S K Pr S S K Pr S S K Pr S S K Pr S S K Pr S Sc As Sc As Sc As Sc As Sc As Sc As Sc As Sc As Sc As Sc As Sc As Sc As Sc As Sc As Sc As Sc As Sc As Sc As Sc As Sc As Sc As Sc As Sc As Sc As Sc As", "substrate_atoms": 48, "positions_from_the_learned_potential_A": [[4.21, 1.02, 6.81], [2.11, 7.36, 6.87], [2.1, 2.86, 7.06], [8.41, 4.88, 7.1], [2.1, 3.03, 9.86], [4.21, 0.63, 9.98], [4.21, 5.05, 9.97], [2.1, 7.01, 10.13], [4.21, 5.13, 12.89], [2.1, 2.71, 13.04], [2.1, 7.09, 13.04], [0.0, 0.29, 13.2], [2.1, 7.15, 15.92], [4.21, 4.73, 16.08], [4.21, 0.35, 16.08], [2.1, 2.31, 16.23], [4.21, 0.44, 19.01], [2.08, 6.84, 19.2], [2.12, 2.44, 19.14], [0.01, 4.42, 19.26], [2.15, 2.54, 22.02], [8.3, 0.1, 22.14], [0.03, 4.45, 22.16], [1.9, 6.57, 22.47], [0.0, 1.02, 6.81], [6.31, 7.36, 6.87], [6.31, 2.86, 7.06], [4.21, 4.88, 7.1], [6.31, 3.03, 9.86], [8.41, 0.63, 9.98], [8.41, 5.05, 9.97], [6.31, 7.01, 10.13], [8.41, 5.13, 12.89], [6.31, 2.71, 13.04], [6.31, 7.09, 13.04], [4.21, 0.29, 13.2], [6.31, 7.15, 15.92], [8.41, 4.73, 16.08], [8.41, 0.35, 16.08], [6.31, 2.31, 16.23], [8.41, 0.45, 18.99], [6.31, 6.81, 19.18], [6.31, 2.45, 19.12], [4.19, 4.45, 19.36], [6.34, 2.49, 21.92], [4.15, 0.11, 22.22], [4.21, 4.48, 22.26], [6.3, 6.23, 22.55], [7.93, 1.81, 36.21], [7.09, 7.95, 36.39], [7.09, 7.95, 33.58], [7.93, 1.81, 33.56], [7.93, 1.81, 30.84], [7.09, 7.94, 30.84], [7.12, 7.93, 28.1], [7.92, 1.83, 28.13], [7.89, 1.81, 25.51], [7.14, 8.04, 25.35], [1.2, 7.07, 36.21], [0.36, 4.44, 36.39], [0.35, 4.44, 33.58], [1.19, 7.07, 33.56], [1.2, 7.07, 30.84], [0.35, 4.44, 30.84], [0.34, 4.48, 28.08], [1.21, 7.05, 28.03], [1.32, 7.0, 25.08], [0.34, 4.4, 25.27], [4.56, 0.06, 36.21], [3.72, 6.19, 36.39], [3.72, 6.19, 33.58], [4.56, 0.05, 33.56], [4.56, 0.05, 30.84], [3.72, 6.19, 30.84], [3.71, 6.17, 28.1], [4.57, 0.06, 28.17], [4.58, 0.07, 25.61], [3.77, 6.13, 25.35], [6.24, 5.32, 36.21], [5.4, 2.69, 36.39], [5.4, 2.68, 33.58], [6.24, 5.31, 33.56], [6.24, 5.31, 30.84], [5.4, 2.68, 30.84], [5.39, 2.73, 28.1], [6.25, 5.33, 28.07], [6.29, 5.48, 25.3], [5.35, 2.72, 25.27], [2.88, 3.57, 36.21], [2.04, 0.93, 36.39], [2.04, 0.93, 33.58], [2.88, 3.56, 33.56], [2.88, 3.56, 30.84], [2.04, 0.93, 30.84], [2.01, 0.88, 28.1], [2.85, 3.54, 28.14], [2.84, 3.44, 25.53], [2.03, 0.87, 25.3]], "relaxed_positions_A": [[4.21, 1.02, 6.81], [2.11, 7.36, 6.87], [2.1, 2.86, 7.06], [8.41, 4.88, 7.1], [2.1, 3.03, 9.86], [4.21, 0.63, 9.98], [4.21, 5.05, 9.97], [2.1, 7.01, 10.13], [4.21, 5.13, 12.89], [2.1, 2.71, 13.04], [2.1, 7.09, 13.04], [0.0, 0.29, 13.2], [2.1, 7.15, 15.92], [4.21, 4.73, 16.08], [4.21, 0.35, 16.08], [2.1, 2.31, 16.23], [4.21, 0.43, 18.97], [2.09, 6.8, 19.16], [2.11, 2.4, 19.12], [0.02, 4.38, 19.24], [2.15, 2.51, 22.0], [8.34, 0.05, 22.11], [0.02, 4.41, 22.11], [1.92, 6.48, 22.41], [0.0, 1.02, 6.81], [6.31, 7.36, 6.87], [6.31, 2.86, 7.06], [4.21, 4.88, 7.1], [6.31, 3.03, 9.86], [8.41, 0.63, 9.98], [8.41, 5.05, 9.97], [6.31, 7.01, 10.13], [8.41, 5.13, 12.89], [6.31, 2.71, 13.04], [6.31, 7.09, 13.04], [4.21, 0.29, 13.2], [6.31, 7.15, 15.92], [8.41, 4.73, 16.08], [8.41, 0.35, 16.08], [6.31, 2.31, 16.23], [8.42, 0.44, 18.96], [6.32, 6.79, 19.18], [6.31, 2.41, 19.1], [4.2, 4.4, 19.33], [6.35, 2.44, 21.9], [4.16, 0.05, 22.17], [4.22, 4.42, 22.17], [6.31, 6.19, 22.51], [7.92, 1.79, 36.18], [7.08, 7.93, 36.37], [7.07, 7.92, 33.56], [7.92, 1.79, 33.53], [7.92, 1.78, 30.81], [7.07, 7.92, 30.81], [7.11, 7.91, 28.06], [7.91, 1.8, 28.1], [7.88, 1.79, 25.47], [7.11, 8.01, 25.29], [1.18, 7.05, 36.18], [0.34, 4.42, 36.37], [0.34, 4.42, 33.56], [1.18, 7.05, 33.53], [1.18, 7.04, 30.81], [0.34, 4.41, 30.81], [0.33, 4.45, 28.05], [1.19, 7.02, 28.01], [1.28, 6.98, 25.09], [0.33, 4.37, 25.22], [4.55, 0.04, 36.18], [3.71, 6.17, 36.37], [3.71, 6.17, 33.56], [4.55, 0.03, 33.53], [4.55, 0.03, 30.81], [3.71, 6.17, 30.81], [3.71, 6.15, 28.06], [4.56, 0.03, 28.14], [4.57, 0.05, 25.58], [3.75, 6.12, 25.3], [6.23, 5.3, 36.18], [5.39, 2.66, 36.37], [5.39, 2.66, 33.56], [6.23, 5.29, 33.53], [6.23, 5.29, 30.81], [5.39, 2.66, 30.81], [5.39, 2.7, 28.07], [6.24, 5.31, 28.04], [6.26, 5.42, 25.25], [5.34, 2.69, 25.23], [2.87, 3.54, 36.18], [2.03, 0.91, 36.37], [2.03, 0.91, 33.56], [2.87, 3.54, 33.53], [2.87, 3.54, 30.81], [2.03, 0.91, 30.81], [2.01, 0.87, 28.07], [2.85, 3.52, 28.1], [2.83, 3.44, 25.48], [2.03, 0.85, 25.26]], "largest_force_eV_per_A": 0.034}, "notes_on_the_results": {"warnings": ["ScAs has few states at its Fermi level, which its faces, strain or doping can therefore move, and it's calculated without spin–orbit coupling."]}, "run_times": ["structure search with the learned potential PET-MAD and D3 (98 atoms): 81 s on 16 vCPUs (AMD EPYC).", "r²SCAN+rVV10 potentials and edges of a bulk crystal in our DFT code (4 atoms): 5 s on 16 vCPUs (AMD EPYC).", "HSE06 band edges of a bulk crystal in our DFT code (4 atoms): 12 s on 16 vCPUs (AMD EPYC).", "r²SCAN+rVV10 relaxation of a slab in our DFT code, 3 runs (48 to 98 atoms): 52 to 196 s each on 16 vCPUs (Intel Xeon).", "r²SCAN+rVV10 single point of a slab in our DFT code (98 atoms): 518 s on 60 vCPUs (Intel Xeon).", "r²SCAN+rVV10 single point of a slab in our DFT code, 2 runs (48 to 50 atoms): 97 s each on 16 vCPUs (AMD EPYC)."]}